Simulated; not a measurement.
{"formula": "Ca4GeSi", "space_group": "R-3m", "property": "orbital make-up of the electronic states", "method": {"name": "r²SCAN, with Löwdin's projections of the states", "program": "our DFT code", "known_error": "In our tests on 61 crystals, our DFT code and VASP agreed within 0.05 eV on a centre and 1 point on a share nine times in ten, but another choice of orbitals often changes a share by 10 to 60% of itself, and typically moves a centre by 0.1 eV, or by 0.3 for an early metal's d and 0.7 for a metal's p."}, "notes": ["Our DFT code projects the states on free atoms' orbitals, made orthogonal by Löwdin's method, and our own script averages over energy, so counts and shares are approximate.", "A shell's centre is the mean energy of the middle 80% of its filled states, over all its element's atoms, and its marks are the means around their 10% and 90% points. Its count includes its share of the bonds, so a formally empty shell has one too.", "Energies are from the valence-band top, and states are counted down to −17 eV. A shell may have gaps between its marks, so its centre is a mean and needn't be a level. Weight in a distant band can pull a mark far out, and the centre too.", "The shares of the highest filled and the lowest empty state are means over any states that are degenerate with them. Those within 0.3 eV can differ, since a flatter band nearby can outweigh that state.", "The rest of the states lies in shells that aren't named, such as most elements' outer s, or in no orbital, as between the atoms. Most metals' empty p shells aren't projected on, so their neighbours' counts and shares take in part of that weight.", "The empty d shell of Ca is projected on for the shares, and not for the counts.", "The d shell of Ca is wide enough to take in part of the neighbours' states, so its weight in the filled states can be too high."], "structure": {"cell": {"a": 5.068, "c": 24.827}, "sites": [["Ca", "6c", 0, 0, 0.1251], ["Ca", "6c", 0, 0, 0.3751], ["Ge", "3a", 0, 0, 0], ["Si", "3b", 0, 0, 0.5]], "relaxed_in": "r²SCAN", "starting_structure": "a guess, made by putting other elements into another crystal's structure, and relaxing or resizing it with learned potentials"}, "values": {"filled_shells": {"Ge 4s": {"electrons_per_atom": 1.7, "centre_eV": -6.92, "lower_mark_eV": -7.2, "upper_mark_eV": -5.9}, "Ge 4p": {"electrons_per_atom": 4.6, "centre_eV": -0.54, "lower_mark_eV": -1.6, "upper_mark_eV": 0.0}, "Si 3p": {"electrons_per_atom": 4.5, "centre_eV": -0.57, "lower_mark_eV": -1.6, "upper_mark_eV": -0.1}}, "shares_within_0.3_eV_of_the_valence_band_top_percent": {"Ge 4p": 36, "Si 3p": 34, "Ca 3d": 26, "the rest": 4}, "shares_within_0.3_eV_of_the_conduction_band_bottom_percent": {"Ca 3d": 71, "Ge 4s": 2, "Ge 4p": 2, "Si 3p": 2, "the rest": 24}, "shares_of_the_highest_filled_state_percent": {"Ge 4p": 72, "Si 3p": 14, "Ca 3d": 10, "the rest": 5}, "shares_of_the_lowest_empty_state_percent": {"Ca 3d": 67, "Ge 4s": 3, "the rest": 31}}, "ground_state": {"method": "r²SCAN", "program": "our DFT code", "energy_above_hull_meV_per_atom": 0, "magnetic_order": "none"}, "notes_on_the_results": {"notes": ["The remaining notes are on the crystal's structure and ground state.", "At its size, the gap in r²SCAN is typically 20 to 40% too narrow, by our tests, and can be under half the real one."]}, "run_times": {"this_property": ["Our DFT code, r²SCAN single point with density of states, 2 runs (6 atoms, 7×7×7 k-mesh, 13×13×13 k-mesh for the density of states): 12 to 13 s each on 16 vCPUs (AMD EPYC).", "Of these, the runs added for the analysis of the shells (methods run: r²SCAN) used 3.2 vCPU-minutes.", "Of these, the runs added for the analysis of the band edges (methods run: r²SCAN) used 3.5 vCPU-minutes.", "A calculation may also rest on runs that weren't added for it."]}}